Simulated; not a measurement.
{"material": "amorphous Si₄₅Y₃₉Ta₁₆ oxynitride with 25% N", "family": "silicate, aluminate and oxynitride glasses", "design": {"Al": 0, "Mg": 0, "Sr": 0, "La": 0, "Y": 39, "Sc": 0, "Ta": 16, "Ti": 0, "nitrogen": 25}, "nominal_atomic_percent": {"Si": 16.82, "Y": 14.58, "Ta": 5.98, "O": 46.97, "N": 15.66}, "method": "One small cell of this glass, which a learned potential quenched from the melt. r²SCAN in the DFT code relaxed the atoms without spin, in a cell whose volume the potential had set, and HSE06 was run on the result. A gap lies between a cell's highest filled and lowest empty levels at Γ, so tail and defect states count. The formation energy is from the elements' crystals and O₂ and N₂ molecules, with no correction. The quench is many orders of magnitude faster than any real melt's, and the glass has no hydrogen or pores, so a deposited film may be denser or lighter. This composition may crystallise, unmix or lose nitrogen when it is really melted.", "check_against_measurements": "None of these values has been checked against measurements.", "atoms_in_the_cell": {"N": 13, "O": 39, "Si": 14, "Ta": 5, "Y": 12}, "shows_crystalline_order": false, "formation_energy_ev_per_atom": -2.775, "r2scan_gap_ev": 3.52, "hse06_gap_ev": 4.432, "relaxation": {"converged": true, "steps": 9, "energy_change_ev": -0.28, "largest_force_left_ev_per_angstrom": 0.047}, "structure_from_the_learned_potential": {"cubic_cell_side_angstrom": 10.368, "positions_angstrom": {"N": [[8.008, 0.445, 9.452], [1.369, 5.508, 3.25], [5.852, 10.299, 3.198], [3.642, 0.129, 6.155], [5.738, 9.535, 0.733], [5.894, 7.665, 8.582], [2.75, 3.323, 2.607], [0.798, 7.385, 1.145], [5.245, 10.349, 8.295], [3.76, 5.366, 4.662], [4.544, 1.675, 1.419], [5.76, 2.277, 6.687], [7.292, 1.925, 4.415]], "O": [[0.905, 6.708, 8.81], [1.254, 2.151, 7.951], [9.205, 3.503, 5.488], [6.302, 4.342, 4.945], [0.974, 10.109, 5.041], [7.66, 3.157, 9.741], [6.831, 5.295, 7.475], [3.039, 7.768, 10.007], [7.3, 1.565, 1.412], [8.159, 9.517, 4.166], [2.108, 5.235, 0.194], [5.709, 5.179, 10.333], [2.731, 0.004, 9.424], [3.907, 4.393, 8.695], [5.456, 4.9, 2.55], [1.591, 3.547, 5.03], [10.297, 7.627, 3.697], [9.826, 4.669, 8.036], [4.102, 6.562, 7.186], [8.089, 9.126, 7.663], [2.982, 0.525, 3.244], [1.967, 2.759, 10.31], [1.165, 0.194, 1.126], [9.911, 1.615, 3.749], [0.104, 10.146, 8.63], [8.739, 8.817, 1.509], [8.786, 6.998, 9.244], [6.147, 6.884, 4.39], [8.857, 3.848, 2.925], [4.604, 2.39, 4.215], [9.515, 5.196, 0.777], [9.326, 6.787, 6.658], [7.57, 6.566, 1.649], [2.804, 7.904, 5.65], [9.014, 1.294, 7.053], [2.425, 8.307, 3.001], [9.808, 2.032, 0.369], [6.265, 10.092, 5.84], [1.706, 5.665, 6.462]], "Si": [[8.957, 0.056, 8.107], [5.891, 0.647, 1.662], [2.481, 4.379, 3.919], [6.953, 0.231, 4.427], [3.093, 6.305, 5.938], [1.771, 6.794, 10.25], [3.738, 1.966, 2.903], [5.406, 5.425, 4.08], [8.224, 1.775, 0.049], [5.191, 0.685, 6.761], [8.755, 2.719, 4.08], [1.219, 7.139, 2.822], [5.915, 2.756, 5.089], [9.787, 6.287, 8.149]], "Ta": [[9.176, 7.087, 0.733], [2.723, 9.641, 4.762], [6.488, 9.424, 9.274], [1.196, 1.049, 9.716], [5.374, 5.732, 8.552]], "Y": [[10.113, 9.86, 2.977], [3.921, 3.85, 0.611], [6.826, 8.32, 2.658], [1.76, 4.22, 8.365], [7.198, 7.527, 6.509], [0.585, 3.729, 1.567], [7.332, 4.448, 1.331], [7.868, 3.278, 7.491], [3.591, 8.822, 8.026], [0.564, 1.786, 5.907], [3.195, 9.619, 1.135], [10.307, 5.456, 5.1]]}}, "structure_relaxed_by_dft": {"cubic_cell_side_angstrom": 10.368, "positions_angstrom": {"N": [[7.888, 0.542, 9.344], [1.364, 5.536, 3.249], [5.812, 10.275, 3.183], [3.641, 0.197, 6.102], [5.747, 9.561, 0.69], [5.842, 7.693, 8.548], [2.765, 3.34, 2.607], [0.806, 7.407, 1.142], [5.152, 0.015, 8.296], [3.75, 5.385, 4.649], [4.572, 1.713, 1.433], [5.793, 2.294, 6.703], [7.262, 1.917, 4.4]], "O": [[0.915, 6.711, 8.811], [1.231, 2.117, 7.954], [9.193, 3.48, 5.518], [6.287, 4.35, 4.955], [1.0, 10.095, 5.011], [7.664, 3.19, 9.794], [6.842, 5.279, 7.525], [3.066, 7.731, 10.006], [7.312, 1.528, 1.416], [8.125, 9.518, 4.143], [2.104, 5.234, 0.213], [5.766, 5.181, 10.329], [2.686, 10.343, 9.423], [3.923, 4.437, 8.719], [5.459, 4.92, 2.549], [1.55, 3.586, 4.997], [10.328, 7.673, 3.672], [9.851, 4.65, 8.089], [4.137, 6.517, 7.162], [8.061, 9.125, 7.664], [2.986, 0.546, 3.243], [1.938, 2.751, 10.304], [1.166, 0.18, 1.149], [9.888, 1.579, 3.792], [0.026, 10.157, 8.708], [8.74, 8.826, 1.451], [8.785, 7.001, 9.253], [6.141, 6.892, 4.407], [8.878, 3.825, 2.96], [4.583, 2.404, 4.246], [9.556, 5.168, 0.763], [9.311, 6.751, 6.682], [7.661, 6.543, 1.685], [2.836, 7.927, 5.695], [9.039, 1.254, 6.987], [2.488, 8.297, 2.995], [9.79, 1.979, 0.347], [6.244, 10.1, 5.842], [1.712, 5.685, 6.468]], "Si": [[8.921, 0.069, 8.088], [5.884, 0.646, 1.658], [2.482, 4.407, 3.895], [6.911, 0.224, 4.411], [3.102, 6.311, 5.94], [1.775, 6.79, 10.247], [3.751, 1.983, 2.906], [5.401, 5.44, 4.083], [8.199, 1.776, 0.047], [5.184, 0.716, 6.759], [8.743, 2.691, 4.112], [1.248, 7.166, 2.815], [5.911, 2.769, 5.096], [9.792, 6.266, 8.169]], "Ta": [[9.223, 7.07, 0.734], [2.758, 9.643, 4.741], [6.446, 9.463, 9.243], [1.179, 1.027, 9.727], [5.396, 5.75, 8.586]], "Y": [[10.069, 9.863, 2.953], [3.97, 3.885, 0.61], [6.839, 8.324, 2.609], [1.768, 4.166, 8.41], [7.183, 7.528, 6.527], [0.602, 3.698, 1.556], [7.378, 4.441, 1.371], [7.887, 3.215, 7.533], [3.606, 8.741, 7.975], [0.61, 1.76, 5.888], [3.174, 9.632, 1.14], [10.335, 5.413, 5.097]]}}, "run_times": ["a learned potential's quench at 7 K/ps in LAMMPS, 4 melts to a run, 4 runs (399 to 401 atoms): 2,726 to 4,546 s each on 4 vCPUs (AMD EPYC, Intel Xeon).", "a learned potential's quench of 6 small cells in LAMMPS (83 atoms): 291 s on 4 vCPUs (AMD EPYC).", "r²SCAN relaxation, 6 runs (83 atoms): 76 to 144 s each on 16 vCPUs (AMD EPYC, Intel Xeon).", "r²SCAN single point, 6 runs (83 atoms): 9 to 27 s each on 16 vCPUs (Intel Xeon).", "HSE06 single point, 6 runs (83 atoms): 15 to 53 s each on 16 vCPUs (AMD EPYC, Intel Xeon)."]}